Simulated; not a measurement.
{"reaction": "Ru(CH2CHCHCH2)(PhEt) + OH → Ru(cyclo[C(CHCH3)CHCHCHCHCH])(CH2CHCHCH2) + H2O", "what": "Abstraction in the gas: OH takes H from C.", "abbreviations": {"PhEt": "ethylbenzene, C8H10", "CH2CHCHCH2": "butadiene"}, "about": "One reaction of two uncharged molecules in the gas. The first is a precursor for atomic layer or chemical vapour deposition, a fragment of one or the product of its earlier exchanges, and the other a co-reactant, etchant, by-product or radical that it may meet. Such reactions run where doses overlap, and are only analogues of those on a surface. The reaction was listed by rule, so the same pair may react faster in another way, and its molecules may never have been made. Each is taken as a monomer, though some, such as BH3 and many of Al's, dimerise. Formulas show which atoms are joined, and no multiple bonds.", "method": {"program": "PySCF 2.15.1, in Gaussian basis sets with density fitting. Elements beyond Kr have scalar-relativistic core potentials, and lighter ones no relativity.", "search": "The learned potential OrbMol-v2 searched each molecule's shapes, conformers and spins. It sought the path from random guesses with the bonds half made, and by drawing the free molecules together, and followed each saddle down on both sides. Isomers of one complex are taken to interconvert freely.", "structures": "The lowest few forms of each molecule and the lowest path's saddles were relaxed in ωB97X-D3(BJ), in def2-TZVP with def2-SVP on C and H. So were that path's intermediates, and the reactants' complex and the deepest one where the potential binds them by over 34 kJ/mol, in one whole spin. That functional also gave the harmonic vibrations (by finite differences), the dipoles, the Mayer bond orders and the Hirshfeld charges, whose free atoms are spherical, spin-restricted Hartree–Fock ones. A structure that is marked as repeated is ωB97X-V's instead, as are its vibrations.", "energies": "Single points on those structures in def2-TZVPD, with no counterpoise correction. ωB97M-V is the main method, and each molecule has the spin that is lowest in it. Open shells are unrestricted, and so is a singlet saddle, pair's complex or molecule with a partly filled d shell, where ωB97X-D3(BJ) finds that lower. Those states were tested for stability only in that functional, from which the others start. The d⁰ molecules of Cr, Ru and Os were tested too, unless a doubt says otherwise, but are taken as open shells only where all four functionals prefer that by 8 kJ/mol or more, since exact exchange favours it. Other singlet molecules are restricted and untested. r²SCAN has no exact exchange, and usually puts barriers too low. Spin–orbit coupling is left out, but for the levels of free O, OH and halogen atoms, which are from separate first-order PBE0 runs in our DFT code.", "thermal_terms": "Ideal gases at 1 bar, of rigid rotors with unscaled harmonic vibrations, each in one conformer. The entropy of modes under about 100 cm⁻¹ is damped by Grimme's formula. All the methods share these terms.", "rates": "Transition-state theory from the free reactants over each saddle, with Eckart's tunnelling. That is in series with their meeting, as hard spheres 5 Å across, and with the products' parting, by detailed balance with such a meeting (or for a single product, with its falling apart at kT/h). They're forward rates, in the limit of high pressure, with any complex in a steady state. An error of 10 kJ/mol changes one eightfold at 300 °C. The shared entropies' error can be tenfold too, and isn't in the spread."}, "known_errors": ["Against measurements on small molecules, ωB97M-V missed three of our five marks. Its reaction enthalpies are off by 7 kJ/mol on average (8%) in 27 cases with no transition metal, which passed, and by 20 (24%) in 14 with one, which missed. Its 16 rates of abstraction are off threefold on average, which passed. Its 12 other rates are off twentyfold, and their changes between like cases by 106%, which missed. The worst are its only two of transition metals: Ti(NMe2)4 with NH3 is ten million times too slow, for no known reason, and Fe(CO)4 with H2, which changes spin, 20,000 times too fast. Its 20 activation energies are off by 7 kJ/mol (42%), which missed. In that order CCSD(T), which lacks that Ti case, is off by 6%, 16%, elevenfold, eightfold and 21%. Four more cases have no calculated rate. Nearly all the rates are of silanes and germanes, and none is of Mo, W, Ru, Rh or Ir, nor of an exchange between centres, a silylation, an addition to an oxo or a transfer of O.", "In 47 random cases with a rate, most of them small, a separate search from other random starts gave one over ten times higher in 1 (2%), by 300,000 times, and over ten times lower in 2.", "DFT refines only the potential's lowest saddle for a stage, unless that fails. "], "molecules": {"Ru(CH2CHCHCH2)(PhEt)": {"spin": "singlet", "reacting_bonds": ["C–H 1.10 Å, order 0.94"], "charges_e": ["Ru +0.32", "C -0.07"], "dipole_D": 2.41, "symmetry_number": 1}, "OH": {"spin": "doublet", "dipole_D": 1.75, "symmetry_number": 1}, "Ru(cyclo[C(CHCH3)CHCHCHCHCH])(CH2CHCHCH2)": {"spin": "doublet", "charges_e": ["Ru +0.33"], "dipole_D": 1.99, "symmetry_number": 1}, "H2O": {"spin": "singlet", "reacting_bonds": ["O–H 0.96 Å, order 1.00"], "dipole_D": 2.05, "symmetry_number": 2}}, "reaction_enthalpy_at_298_K_kJ_mol": {"ωB97M-V": -112.2, "PW6B95-D3(BJ)": -122.6, "PBE0-D3(BJ)": -120.2, "r²SCAN-D4": -129.0, "range": "16.8 kJ/mol, 14% of their mean size", "signs": "agree"}, "of_which_zero_point_kJ_mol": -3.5, "reaction_entropy_at_298_K_J_mol_K": 11.3, "ωB97M-V_reaction_free_energy_at_1_bar_kJ_mol": {"100 °C": -116.6, "200 °C": -118.1, "300 °C": -119.7, "400 °C": -121.3}, "paths": [{"whole_spin": "doublet", "tries": 224, "path": "The lowest found. A lower one may exist.", "stages": [{"saddle_between": "the reactants' complex and the products' complex, by descents on the potential, whose saddle is like this one", "imaginary_mode_cm-1": "1532i", "enthalpy_over_the_free_reactants_at_298_K_kJ_mol": {"ωB97M-V": -54.4, "PW6B95-D3(BJ)": -58.2, "PBE0-D3(BJ)": -66.8, "r²SCAN-D4": -89.9, "range": "35.5 kJ/mol, 53% of their mean size", "signs": "agree"}, "of_which_zero_point_kJ_mol": -3.5, "entropy_at_298_K_J_mol_K": -149.0, "parting": ["C–H 1.40 Å, order 0.49"], "forming": ["O–H 1.25 Å, order 0.45"], "other_bonds_between_the_two": ["Ru–O 2.12 Å, order 0.45"], "charge_on_the_first_reactants_atoms_e": 0.17, "spin_on_them": 0.94, "structure_Å": "Ru 0.00 0.00 0.00; C 1.71 0.21 1.18; H 2.24 -0.69 1.51; H 2.36 0.96 0.72; C 0.56 0.60 1.95; H 0.25 0.07 2.85; C -0.30 1.58 1.37; H -1.28 1.76 1.83; C 0.06 2.11 0.09; H -0.70 2.71 -0.42; H 1.09 2.44 -0.10; C 1.94 -3.32 -2.05; H 2.65 -3.35 -2.89; H 1.72 -4.37 -1.77; H 2.46 -2.85 -1.21; C 0.69 -2.54 -2.44; H 0.35 -2.67 -3.48; H 0.98 -1.18 -2.30; C -0.35 -2.30 -1.50; C -1.57 -1.67 -1.94; H -1.78 -1.64 -3.02; C -2.35 -0.96 -1.05; H -3.21 -0.38 -1.43; C -2.11 -0.98 0.34; H -2.80 -0.49 1.03; C -1.03 -1.76 0.83; H -0.92 -1.94 1.90; C -0.11 -2.32 -0.08; H 0.75 -2.88 0.30; O 1.06 -0.02 -1.84; H 0.73 0.61 -2.49"}], "lowest_complexes_found": [{"what": "the products' complex", "enthalpy_over_the_free_reactants_at_298_K_kJ_mol": {"ωB97M-V": -135.6, "PW6B95-D3(BJ)": -140.4, "PBE0-D3(BJ)": -139.7, "r²SCAN-D4": -148.1, "range": "12.5 kJ/mol, 9% of their mean size", "signs": "agree"}, "entropy_at_298_K_J_mol_K": -109.5, "parting": ["C–H 3.69 Å, order 0.00"], "forming": ["O–H 0.98 Å, order 0.95"], "charge_on_the_first_reactants_atoms_e": 0.17, "spin_on_them": 1.0}]}], "rates": {"°C": [100, 200, 300, 400], "log10_rate_constant_cm3_per_molecule_and_s": {"ωB97M-V": [-9.3, -9.2, -9.3, -9.6], "PW6B95-D3(BJ)": [-9.3, -9.2, -9.2, -9.4], "PBE0-D3(BJ)": [-9.3, -9.2, -9.2, -9.2], "r²SCAN-D4": [-9.3, -9.2, -9.2, -9.1], "range": [0.0, 0.0, 0.1, 0.5]}, "ωB97M-V_log10_chance_per_collision": [0.0, 0.0, -0.2, -0.4], "ωB97M-V_limited_at_300_°C_by": "the reactants' meeting, so this is only a ceiling, and the need to line up can make the real rate far lower", "ωB97M-V_tunnelling_factor_at_the_highest_saddle": [1.0, 1.0, 1.0, 1.0]}, "doubts": ["Some of these results are doubtful; see the notes after them."], "notes_on_the_results": {"doubts": ["Its highest saddle lies below the free reactants in electronic energy, where transition-state theory overstates the rate. No barrier was sought on the way into the complex before it."]}, "run_times": ["search over shapes, conformers and spins, with the learned potential OrbMol-v2, 2 runs (28 to 29 atoms): 125 to 184 s each on 16 vCPUs (AMD EPYC, Intel Xeon).", "ωB97X-D3(BJ) relaxations and vibrations, and single points in four functionals, in PySCF, 2 runs (28 to 29 atoms): 4,377 to 9,138 s each on 8 vCPUs (AMD EPYC).", "search over shapes, conformers and spins, with the learned potential OrbMol-v2, 2 runs (2 to 3 atoms): 9 to 13 s each on 4 vCPUs (Intel Xeon).", "ωB97X-D3(BJ) relaxations and vibrations, and single points in four functionals, in PySCF, 2 runs (2 to 3 atoms): 7 to 18 s each on 4 vCPUs (AMD EPYC).", "search for a reaction's path, with the learned potential OrbMol-v2, 2 runs (31 atoms): 1,391 to 1,669 s each on 16 vCPUs (AMD EPYC).", "ωB97X-D3(BJ) saddle search and vibrations, and single points in four functionals, in PySCF (31 atoms): 6,968 s on 16 vCPUs (AMD EPYC).", "ωB97X-D3(BJ) relaxation of a complex, its vibrations, and single points in four functionals, in PySCF, 2 runs (31 atoms): 7,247 to 8,766 s each on 16 vCPUs (AMD EPYC, Intel Xeon).", "ωB97X-V relaxation of a complex, its vibrations, and single points in four functionals, in PySCF (31 atoms): 9,224 s on 32 vCPUs (AMD EPYC)."]}